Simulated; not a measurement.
{"material": "I4/mmm Ba₂HfS₄(001) on Fm-3m K₂Te(111)", "family": "junctions of semiconductors and insulators", "design": {"substrate": "K2Te", "film": "Ba2HfS4", "fit": 1}, "method": "One abrupt interface between two stoichiometric slabs in vacuum, at 0 K, with the film strained to the substrate. Indices are on the axes of each space group's standard setting. Each crystal was relaxed beforehand in r²SCAN+rVV10 in VASP. The learned potential PET-MAD ranked its faces and endings, and with D3 chose the arrangement, and but for magnetic metals and some other magnets set the film's thinning and inner displacements and each slab's far face, which DFT holds as they are. r²SCAN+rVV10 in our DFT code (PAW, 480 eV, dipole correction) relaxed up to 6 Å on each side of the interface, and the same atoms of each slab alone, for up to three pairs of endings. The values are those of the pair with the highest work of separation less the cost of its two cuts, which is the potential's less what the bare slabs gain in DFT. Band edges are those of the unstrained bulk crystals in HSE06, plus any spin–orbit shift from r²SCAN in VASP, lined up by the atoms' potentials in each slab's middle, and followed to the interface along any field there.", "check_against_measurements": {"summary": "The valence offsets were compared with published measurements on 103 pairs, whatever face was measured, and the conduction offsets on 40, many of them derived from measured gaps. They were 0.91 and 0.93 eV off (root mean square). Half of the valence offsets were within 0.38 eV, but 19 missed by over 1 eV, and the worst by 3.9 eV. Sorted afterwards, those with a face that is said to be made neutral by a partly filled plane, or with a warning of a field, did no better than predicting no change, and those with a gap of over 6 eV were about 1.2 eV off. The work and the dipole are unchecked. About a fifth of the library was added after this comparison: most of its magnets, ordered alloys and semimetals, every crystal of over 24 atoms, and those with Pr, Nd or a noble gas.", "properties": {"valence offset": {"bar": "missed, with a mean error in a change of 0.92 eV, against a bar of 0.35 and 1.76 for predicting no change", "least_change_taken_as_resolved": "0.95 eV"}, "conduction offset": {"bar": "missed, with a mean error in a change of 0.70 eV, against a bar of 0.35 and 1.42 for predicting no change", "least_change_taken_as_resolved": "0.95 eV"}}}, "known_limit": "Our DFT code often warns that a k-mesh, which is shifted off Γ, lacks the crystal's symmetry. For 107 bulk crystals with that warning, the HSE06 gaps were within 0.1 eV of VASP's. Its effect on the slabs is untested.", "warnings": ["Nothing tests how far the two crystals would react in time, or whether this interface could be grown. Other faces, endings or oxygen contents can give very different values."], "substrate": {"formula": "K2Te", "space_group": "Fm-3m", "lattice_lengths_A": [8.131, 8.131, 8.131], "face": "(111)", "cells_in_the_ending": 1, "outer_planes_before_relaxing": "K, Te at 1.2 Å, K at 2.3 Å", "on_the_relaxed_bare_face": "each element's outermost atom lies at a depth of 0.0 Å for K and 1.1 Å for Te", "hse06_gap_eV": 2.78, "r2scan_rvv10_gap_without_spin_orbit_coupling_eV": 2.53, "spin_orbit_coupling_included": true, "bare_ionisation_energy_eV": 3.88, "bare_electron_affinity_eV": 1.1}, "film": {"formula": "Ba2HfS4", "space_group": "I4/mmm", "lattice_lengths_A": [4.922, 4.922, 15.737], "face": "(001)", "cells_in_the_ending": 1, "outer_planes_before_relaxing": "S, Ba at 0.3 Å, HfS₂ at 2.6 Å", "on_the_relaxed_bare_face": "each element's outermost atom lies at a depth of 0.0 Å for S, 0.4 Å for Ba and 2.5 Å for Hf", "note": "The lattice lengths are the unstrained crystal's, and the bare levels the strained film's.", "hse06_gap_eV": 1.62, "r2scan_rvv10_gap_without_spin_orbit_coupling_eV": 1.15, "spin_orbit_coupling_included": true, "bare_ionisation_energy_eV": 4.84, "bare_electron_affinity_eV": 3.22}, "fit": "6 cells of Ba₂HfS₄(001) on 5 of K₂Te(111), with [100] along [1-21], in 143.1 Å² and 186 atoms; the film is strained by +1.2% and −2.7% in the plane and +0.6% along its normal", "values": {"valence_offset_eV": 0.02, "conduction_offset_eV": -1.14, "work_of_separation_J_per_m2": 0.39, "shortest_distance_across_A": 2.97, "interface_dipole_eV": 0.98, "alignment": "between types I and II, as the two valence edges are nearly level"}, "standard_errors": {}, "definitions": {"valence_offset_eV": "The film's valence edge less the substrate's.", "conduction_offset_eV": "The film's conduction edge less the substrate's.", "work_of_separation_J_per_m2": "The energy to part the interface into two relaxed slabs, with the film still strained.", "shortest_distance_across_A": "The shortest distance between an atom of the substrate and one of the film.", "interface_dipole_eV": "How far joining raises the film's levels against the substrate's, from where a common vacuum level puts them."}, "search": ["the learned potential PET-MAD, with D3's dispersion, relaxed 32 placings, and has a work of separation of 0.41 J/m² for this one", "K₂Te ends, before relaxing and in one cell of its face, in K, Te at 1.2 Å, K at 2.3 Å", "Ba₂HfS₄ ends, before relaxing and in one cell of its face, in S, Ba at 0.3 Å, HfS₂ at 2.6 Å"], "other_endings": [], "bonding": "shortest distance across 2.97 Å (S–K, the film's atom first); contacts within 1.17 times their covalent radii and 0.7 Å of both atoms' shortest: S–K 4.2 per nm² at 2.97–3.34 Å, Ba–K 1.4 per nm² at 3.61–3.95 Å, Ba–Te 3.5 per nm² at 3.83–4.11 Å", "structure": {"cell_A": [[0.0, 9.959, 0.0], [-14.374, -4.979, 0.0], [0.0, 0.0, 53.76]], "symbols": "K Te K K Te K K Te K K Te K K Te K K Te K K Te K K Te K K Te K K Te K K Te K K Te K K Te K K Te K K Te K K Te K K Te K K Te K K Te K K Te K S Ba Hf S S Ba S S Ba Hf S S Ba S S Ba Hf S S Ba S S Ba Hf S S Ba S S Ba Hf S S Ba S S Ba Hf S S Ba S S Ba Hf S S Ba S S Ba Hf S S Ba S S Ba Hf S S Ba S S Ba Hf S S Ba S S Ba Hf S S Ba S S Ba Hf S S Ba S S Ba Hf S S Ba S S Ba Hf S S Ba S S Ba Hf S S Ba S S Ba Hf S S Ba S S Ba Hf S S Ba S S Ba Hf S S Ba S", "substrate_atoms": 60, "positions_from_the_learned_potential_A": [[-11.5, 3.32, 7.01], [-11.5, 0.0, 8.12], [-8.62, 1.67, 9.33], [-11.5, 0.0, 11.67], [-8.62, 1.66, 12.84], [-11.5, 3.32, 14.01], [-8.62, 1.66, 16.36], [-11.5, 3.32, 17.53], [-11.5, 0.0, 18.71], [-11.46, 3.27, 21.07], [-11.6, 0.01, 22.23], [-8.62, 1.83, 23.31], [-5.75, 3.32, 7.01], [-5.75, 0.0, 8.12], [-2.87, 1.67, 9.33], [-5.75, 0.0, 11.67], [-2.87, 1.66, 12.84], [-5.75, 3.32, 14.01], [-2.87, 1.66, 16.36], [-5.75, 3.32, 17.53], [-5.75, 0.0, 18.71], [-5.77, 3.27, 21.07], [-5.64, 0.0, 22.22], [-2.68, 1.74, 23.05], [-8.63, -1.66, 7.01], [-8.62, 4.98, 8.12], [-5.74, 6.65, 9.33], [-8.62, 4.98, 11.67], [-5.75, 6.64, 12.84], [-8.62, -1.66, 14.01], [-5.75, 6.64, 16.36], [-8.62, -1.66, 17.53], [-8.62, 4.98, 18.71], [-8.61, -1.55, 21.04], [-8.61, 4.98, 22.17], [-5.82, 6.69, 22.91], [-0.0, 3.32, 7.01], [-14.37, -4.98, 8.12], [-11.49, -3.31, 9.33], [0.0, 0.0, 11.67], [-11.5, -3.32, 12.84], [0.0, 3.32, 14.01], [-11.5, -3.32, 16.36], [0.0, 3.32, 17.53], [0.0, 0.0, 18.71], [-0.01, 3.35, 21.02], [-14.25, 4.99, 22.17], [-11.39, -3.26, 22.9], [-2.88, 8.3, 7.01], [-2.87, 4.98, 8.12], [-14.37, 1.67, 9.33], [-2.87, 4.98, 11.67], [0.0, 6.64, 12.84], [-2.87, 8.3, 14.01], [0.0, 6.64, 16.36], [-2.87, 8.3, 17.53], [-2.87, 4.98, 18.71], [-2.84, 8.32, 21.02], [-2.98, 4.98, 22.17], [-0.19, 6.73, 23.05], [-11.0, -2.74, 46.75], [-8.6, 4.72, 46.34], [-11.0, -2.74, 44.22], [-8.6, -2.75, 44.16], [-11.0, 4.72, 44.18], [-8.6, 4.73, 41.92], [-11.0, -2.74, 41.62], [-8.6, 4.73, 38.84], [-11.0, -2.74, 38.53], [-8.6, 4.73, 36.27], [-11.0, 4.73, 36.27], [-8.6, -2.74, 36.27], [-6.21, 2.24, 34.01], [-8.6, 4.73, 33.7], [-11.0, -2.74, 30.92], [-8.6, 4.73, 30.61], [-6.22, 2.23, 28.3], [-8.61, 2.61, 28.4], [-5.83, 4.7, 28.24], [-8.61, 4.72, 26.0], [-6.37, 2.18, 25.75], [-11.0, 2.23, 46.75], [-8.6, -0.26, 46.34], [-11.0, 2.24, 44.22], [-8.6, 2.23, 44.16], [-11.0, -0.26, 44.18], [-8.6, -0.25, 41.92], [-11.0, 2.24, 41.62], [-8.6, -0.25, 38.84], [-11.0, 2.24, 38.53], [-8.6, -0.25, 36.27], [-11.0, -0.25, 36.27], [-8.6, 2.24, 36.27], [-6.21, 7.22, 34.01], [-8.6, -0.25, 33.7], [-11.0, 2.24, 30.92], [-8.6, -0.25, 30.61], [-6.19, 7.16, 28.38], [-8.6, 6.84, 28.32], [-6.51, -0.28, 28.33], [-8.59, -0.49, 26.11], [-6.24, 7.18, 25.8], [-1.42, 2.23, 46.75], [-13.39, 4.72, 46.34], [-1.42, 2.24, 44.22], [-13.4, -2.75, 44.16], [-1.41, -0.26, 44.18], [-13.4, 4.73, 41.92], [-1.42, 2.24, 41.62], [-13.4, 4.73, 38.84], [-1.42, 2.24, 38.53], [-13.4, 4.73, 36.27], [-1.42, -0.25, 36.27], [-13.4, -2.74, 36.27], [-11.0, 2.24, 34.01], [-13.4, 4.73, 33.7], [-1.42, 2.24, 30.92], [-13.4, 4.73, 30.61], [-10.99, 2.23, 28.3], [-13.39, 1.79, 28.2], [-11.38, 4.7, 28.24], [-13.58, 4.81, 25.9], [-10.83, 2.19, 25.75], [-1.42, 7.21, 46.75], [-13.39, -0.26, 46.34], [-1.42, 7.21, 44.22], [-13.4, 2.23, 44.16], [-1.41, 4.72, 44.18], [-13.4, -0.25, 41.92], [-1.42, 7.22, 41.62], [-13.4, -0.25, 38.84], [-1.42, 7.22, 38.53], [-13.4, -0.25, 36.27], [-1.42, 4.73, 36.27], [-13.4, 2.24, 36.27], [-11.0, -2.74, 34.01], [-13.4, -0.25, 33.7], [-1.42, 7.22, 30.92], [-13.4, -0.25, 30.61], [-11.02, -2.8, 28.38], [-13.4, -2.37, 28.29], [-10.69, -0.28, 28.32], [-13.02, -0.35, 25.93], [-10.95, -2.78, 25.79], [-6.21, 2.23, 46.75], [-3.81, -0.26, 46.34], [-6.21, 2.24, 44.22], [-3.81, 2.23, 44.16], [-6.2, -0.26, 44.18], [-3.81, -0.25, 41.92], [-6.21, 2.24, 41.62], [-3.81, -0.25, 38.84], [-6.21, 2.24, 38.53], [-3.81, -0.25, 36.27], [-6.21, -0.25, 36.27], [-3.81, 2.24, 36.27], [-1.42, 7.22, 34.01], [-3.81, -0.25, 33.7], [-6.21, 2.24, 30.92], [-3.81, -0.25, 30.61], [-1.4, 7.23, 28.32], [-3.81, 7.58, 28.31], [-1.07, -0.24, 28.34], [-4.14, -0.34, 25.96], [-1.48, 7.31, 25.75], [-6.21, 7.21, 46.75], [-3.81, 4.72, 46.34], [-6.21, 7.21, 44.22], [-3.81, 7.21, 44.16], [-6.2, 4.72, 44.18], [-3.81, 4.73, 41.92], [-6.21, 7.22, 41.62], [-3.81, 4.73, 38.84], [-6.21, 7.22, 38.53], [-3.81, 4.73, 36.27], [-6.21, 4.73, 36.27], [-3.81, 7.22, 36.27], [-1.42, 2.24, 34.01], [-3.81, 4.73, 33.7], [-6.21, 7.22, 30.92], [-3.81, 4.73, 30.61], [-1.44, 2.26, 28.32], [-3.82, 1.81, 28.22], [-1.76, 4.74, 28.33], [-3.64, 4.8, 25.9], [-1.38, 2.3, 25.75]], "relaxed_positions_A": [[-11.5, 3.32, 7.01], [-11.5, 0.0, 8.12], [-8.62, 1.67, 9.33], [-11.5, 0.0, 11.67], [-8.62, 1.66, 12.84], [-11.5, 3.32, 14.01], [-8.62, 1.66, 16.36], [-11.5, 3.32, 17.53], [-11.5, 0.0, 18.71], [-11.46, 3.27, 21.07], [-11.57, 0.01, 22.23], [-8.61, 1.82, 23.34], [-5.75, 3.32, 7.01], [-5.75, 0.0, 8.12], [-2.87, 1.67, 9.33], [-5.75, 0.0, 11.67], [-2.87, 1.66, 12.84], [-5.75, 3.32, 14.01], [-2.87, 1.66, 16.36], [-5.75, 3.32, 17.53], [-5.75, 0.0, 18.71], [-5.77, 3.27, 21.06], [-5.67, 0.01, 22.23], [-2.71, 1.75, 23.07], [-8.63, -1.66, 7.01], [-8.62, 4.98, 8.12], [-5.74, 6.65, 9.33], [-8.62, 4.98, 11.67], [-5.75, 6.64, 12.84], [-8.62, -1.66, 14.01], [-5.75, 6.64, 16.36], [-8.62, -1.66, 17.53], [-8.62, 4.98, 18.71], [-8.62, -1.56, 21.04], [-8.61, 4.98, 22.18], [-5.81, 6.69, 22.9], [-0.0, 3.32, 7.01], [-14.37, -4.98, 8.12], [-11.49, -3.31, 9.33], [0.0, 0.0, 11.67], [-11.5, -3.32, 12.84], [0.0, 3.32, 14.01], [-11.5, -3.32, 16.36], [0.0, 3.32, 17.53], [0.0, 0.0, 18.71], [-0.01, 3.35, 21.03], [-14.27, 4.99, 22.17], [-11.41, -3.27, 22.9], [-2.88, 8.3, 7.01], [-2.87, 4.98, 8.12], [-14.37, 1.67, 9.33], [-2.87, 4.98, 11.67], [0.0, 6.64, 12.84], [-2.87, 8.3, 14.01], [0.0, 6.64, 16.36], [-2.87, 8.3, 17.53], [-2.87, 4.98, 18.71], [-2.85, 8.33, 21.02], [-2.96, 4.99, 22.17], [-0.15, 6.73, 23.06], [-11.0, -2.75, 46.75], [-8.6, 4.71, 46.34], [-11.0, -2.75, 44.22], [-8.6, -2.76, 44.17], [-10.99, 4.71, 44.19], [-8.6, 4.72, 41.93], [-11.0, -2.75, 41.62], [-8.6, 4.72, 38.84], [-11.0, -2.75, 38.53], [-8.6, 4.72, 36.27], [-11.0, 4.72, 36.27], [-8.6, -2.75, 36.27], [-6.21, 2.23, 34.01], [-8.6, 4.72, 33.7], [-11.0, -2.75, 30.92], [-8.6, 4.72, 30.61], [-6.22, 2.23, 28.28], [-8.6, 2.56, 28.39], [-5.88, 4.7, 28.27], [-8.6, 4.73, 26.01], [-6.33, 2.2, 25.75], [-11.0, 2.22, 46.75], [-8.6, -0.27, 46.34], [-11.0, 2.23, 44.22], [-8.6, 2.22, 44.17], [-10.99, -0.27, 44.19], [-8.6, -0.26, 41.93], [-11.0, 2.23, 41.62], [-8.6, -0.26, 38.84], [-11.0, 2.23, 38.53], [-8.6, -0.26, 36.27], [-11.0, -0.26, 36.27], [-8.6, 2.23, 36.27], [-6.21, 7.21, 34.01], [-8.6, -0.26, 33.7], [-11.0, 2.23, 30.92], [-8.6, -0.26, 30.61], [-6.19, 7.17, 28.38], [-8.6, 6.89, 28.33], [-6.48, -0.28, 28.32], [-8.6, -0.5, 26.1], [-6.23, 7.18, 25.8], [-1.42, 2.22, 46.75], [-13.39, 4.71, 46.34], [-1.42, 2.23, 44.22], [-13.39, -2.76, 44.17], [-1.41, -0.27, 44.19], [-13.39, 4.72, 41.93], [-1.42, 2.23, 41.62], [-13.39, 4.72, 38.84], [-1.42, 2.23, 38.53], [-13.39, 4.72, 36.27], [-1.42, -0.26, 36.27], [-13.39, -2.75, 36.27], [-11.0, 2.23, 34.01], [-13.39, 4.72, 33.7], [-1.42, 2.23, 30.92], [-13.39, 4.72, 30.61], [-10.99, 2.23, 28.28], [-13.38, 1.85, 28.26], [-11.32, 4.7, 28.27], [-13.55, 4.8, 25.93], [-10.87, 2.2, 25.75], [-1.42, 7.2, 46.75], [-13.39, -0.27, 46.34], [-1.42, 7.2, 44.22], [-13.39, 2.22, 44.17], [-1.41, 4.71, 44.19], [-13.39, -0.26, 41.93], [-1.42, 7.21, 41.62], [-13.39, -0.26, 38.84], [-1.42, 7.21, 38.53], [-13.39, -0.26, 36.27], [-1.42, 4.72, 36.27], [-13.39, 2.23, 36.27], [-11.0, -2.75, 34.01], [-13.39, -0.26, 33.7], [-1.42, 7.21, 30.92], [-13.39, -0.26, 30.61], [-11.02, -2.79, 28.38], [-13.4, -2.42, 28.3], [-10.72, -0.28, 28.32], [-13.09, -0.33, 25.98], [-10.97, -2.78, 25.79], [-6.21, 2.22, 46.75], [-3.81, -0.27, 46.34], [-6.21, 2.23, 44.22], [-3.81, 2.22, 44.17], [-6.2, -0.27, 44.19], [-3.81, -0.26, 41.93], [-6.21, 2.23, 41.62], [-3.81, -0.26, 38.84], [-6.21, 2.23, 38.53], [-3.81, -0.26, 36.27], [-6.21, -0.26, 36.27], [-3.81, 2.23, 36.27], [-1.42, 7.21, 34.01], [-3.81, -0.26, 33.7], [-6.21, 2.23, 30.92], [-3.81, -0.26, 30.61], [-1.4, 7.22, 28.31], [-3.81, 7.53, 28.32], [-1.12, -0.25, 28.33], [-4.09, -0.33, 26.0], [-1.45, 7.28, 25.76], [-6.21, 7.2, 46.75], [-3.81, 4.71, 46.34], [-6.21, 7.2, 44.22], [-3.81, 7.2, 44.17], [-6.2, 4.71, 44.19], [-3.81, 4.72, 41.93], [-6.21, 7.21, 41.62], [-3.81, 4.72, 38.84], [-6.21, 7.21, 38.53], [-3.81, 4.72, 36.27], [-6.21, 4.72, 36.27], [-3.81, 7.21, 36.27], [-1.42, 2.23, 34.01], [-3.81, 4.72, 33.7], [-6.21, 7.21, 30.92], [-3.81, 4.72, 30.61], [-1.44, 2.24, 28.31], [-3.82, 1.86, 28.27], [-1.71, 4.73, 28.33], [-3.66, 4.79, 25.93], [-1.4, 2.28, 25.76]], "largest_force_eV_per_A": 0.026}, "run_times": ["structure search with the learned potential PET-MAD and D3 (186 atoms): 226 s on 16 vCPUs (AMD EPYC).", "r²SCAN+rVV10 potentials and edges of a bulk crystal in our DFT code, 2 runs (3 to 7 atoms): 7 to 10 s each on 16 vCPUs (AMD EPYC).", "HSE06 band edges of a bulk crystal in our DFT code, 2 runs (3 to 7 atoms): 6 to 9 s each on 16 vCPUs (AMD EPYC).", "r²SCAN+rVV10 relaxation of a slab in our DFT code, 3 runs (60 to 186 atoms): 51 to 854 s each on 16 vCPUs (Intel Xeon).", "r²SCAN+rVV10 single point of a slab in our DFT code, 3 runs (60 to 186 atoms): 81 to 279 s each on 16 vCPUs (Intel Xeon)."]}